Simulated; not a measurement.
{"property": "segregation of a dopant, solute or vacancy to a planar fault", "host": "C", "host_structure": "diamond-cubic", "fault": "intrinsic stacking fault on (1 1 1)", "guest": "Bi on a site of C, at a charge of +1", "series": ["Guests on sites of C at the intrinsic stacking fault on (1 1 1) in diamond-cubic C"], "definition": "A segregation energy is that of the cell with the guest at a site, less that with it at the reference, 10.6 Å from the fault's middle. A negative one means that the fault binds the guest. The cell has a uniform background of opposite charge, and no free carriers. The record is for this charge alone, which needn't be the stable one.", "method": "r²SCAN in VASP 6.6.1, with plane waves and PAW, in a fixed periodic cell of 264 sites, in which the faults lie 23 Å apart and the guest 8.7 Å from its images. The learned potential PET-MAD, which knows no charge, relaxed 24 starts, with the guest or its neighbours pushed off each site. r²SCAN relaxed every atom, from each ideal site, shaken and without symmetry. It took the PAW files C and Bi_d, and our own optimiser moved the atoms. Any Bader charges are critic2's, on VASP's grid, and any moments are within the PAW spheres. The plane waves had a cutoff of 500 eV, with Gaussian smearing of 0.01 eV, and energies are taken to zero width. The k-mesh was 3×3×1, shifted off Γ. Each final structure was run with and without spin, unless it had closed shells and a gap of over 0.4 eV, and the lower state kept. HSE06 and PBEsol repeated the main sites as single points on r²SCAN's structures, at 500 and 500 eV. The structures were scaled by 0.998 for PBEsol, which brings the pure host to that functional's own volume. HSE06 began from r²SCAN's spin, at the one k-point (¼, ¼, ¼) and with a coarser grid for the orbitals, and its energies add r²SCAN's change from those to its own mesh and grid. There is no spin–orbit coupling, and no vibration or temperature. Neighbours are listed out to 1.88 Å, or to 1.22 times the nearest one's distance if that is more. The clean fault's and the perfect crystal's values are from smaller cells, with their own meshes and cutoffs. VASP's warning BRMIX is harmless where it comes from starting a charged cell with neutral atoms' densities.", "known_errors": "No segregation energy has been checked against a measurement. Wider or longer cells moved ten guests' energies by 0.003 eV (3%) on average, and at most by 0.019. A search with about three times the starts, and harder shakes, changed one of 32 cases drawn at random by over 0.01 eV: an interstitial H, by 0.08. None of those guests had a lone pair. Any checks and tests that are quoted were made in another program, our DFT code, on like cells. On 33 cases in semiconductors, the two programs' segregation energies differed on average by 0.005 eV (2%) in r²SCAN and 0.004 (2%) in HSE06, and at most by 0.04 of 1.5 eV.", "segregation_energy_on_the_site_nearest_the_fault's_middle_eV": {"r2SCAN": -0.923, "HSE06": -0.866, "PBEsol": -0.868}, "agreement": "The methods agree on the sign. They span 0.057, or 6% of their mean size.", "sites": [{"height_ang": -0.26, "segregation_energy_eV": {"r2SCAN": -0.923, "HSE06": -0.866, "PBEsol": -0.868}, "r2SCAN": {"without_the_guest": {"stacking": "hexagonal", "neighbours_ang": "3 C at 1.545, 1 C at 1.564"}, "neighbours_ang": "1 C at 1.927, 3 C at 1.935", "move_off_the_site_ang": 0.04, "bader_charge_e": 1.6, "gap_on_a_mesh_that_misses_the_band_edges_eV": 3.55}}, {"height_ang": -1.82, "segregation_energy_eV": {"r2SCAN": -0.476, "HSE06": -0.452, "PBEsol": -0.456}, "r2SCAN": {"without_the_guest": {"stacking": "hexagonal", "neighbours_ang": "3 C at 1.543, 1 C at 1.564"}, "neighbours_ang": "4 C at 1.923", "move_off_the_site_ang": 0.02, "bader_charge_e": 1.6, "gap_on_a_mesh_that_misses_the_band_edges_eV": 3.93}}, {"height_ang": -2.34, "segregation_energy_eV": {"r2SCAN": -0.348}, "r2SCAN": {"without_the_guest": {"stacking": "cubic", "neighbours_ang": "4 C at 1.542"}, "neighbours_ang": "1 C at 1.924, 3 C at 1.931", "move_off_the_site_ang": 0.01, "bader_charge_e": 1.7, "gap_on_a_mesh_that_misses_the_band_edges_eV": 3.48}}, {"height_ang": -3.88, "segregation_energy_eV": {"r2SCAN": 0.095}, "r2SCAN": {"without_the_guest": {"stacking": "cubic", "neighbours_ang": "4 C at 1.541"}, "neighbours_ang": "4 C at 1.919", "move_off_the_site_ang": 0.0, "bader_charge_e": 1.6, "gap_on_a_mesh_that_misses_the_band_edges_eV": 3.88}}, {"height_ang": -10.05, "segregation_energy_eV": {"r2SCAN": -0.001}, "r2SCAN": {"without_the_guest": {"stacking": "cubic", "neighbours_ang": "4 C at 1.542"}, "neighbours_ang": "4 C at 1.921", "move_off_the_site_ang": 0.01, "bader_charge_e": 1.6, "gap_on_a_mesh_that_misses_the_band_edges_eV": 3.63}}, {"height_ang": 10.57, "role": "the reference", "stands_at_eV": 0.0, "r2SCAN": {"without_the_guest": {"stacking": "cubic", "neighbours_ang": "4 C at 1.542"}, "neighbours_ang": "4 C at 1.921", "move_off_the_site_ang": 0.01, "bader_charge_e": 1.6, "gap_on_a_mesh_that_misses_the_band_edges_eV": 3.63}}], "clean_fault_r2SCAN": {"energy_mJ_per_m2": 287, "expansion_along_the_normal_ang": 0.058, "volume_for_each_site_ang3": 5.66}, "perfect_crystal_r2SCAN": {"space_group": "Fd-3m (227)", "unstrained_cell_to_which_the_indices_refer": {"a_ang": 3.561, "b_ang": 3.561, "c_ang": 3.561, "alpha": 90.0, "beta": 90.0, "gamma": 90.0}, "bulk_modulus_at_fixed_shape_and_sites_GPa": 452, "unstrained_gap_on_its_own_denser_mesh_eV": 4.36}, "structures_r2SCAN": {"about": "The atoms are those nearest the guest, in Å from it, with z along the fault's normal.", "cell_ang": [[7.554, -4.361, 0.0], [0.0, 8.722, 0.0], [0.0, 0.0, 22.672]], "at_a_height_of_-0.26_ang": ["Bi 0.000 0.000 0.000", "C 0.000 0.000 -1.927", "C 1.563 0.903 0.697", "C 0.000 -1.805 0.697", "C -1.563 0.903 0.697", "C 1.329 2.245 0.056", "C 2.608 0.029 0.057", "C -1.280 -2.273 0.056", "C 1.279 -2.273 0.057", "C -2.608 0.029 0.057", "C -1.329 2.245 0.057", "C 1.293 0.747 -2.157", "C 0.000 -1.492 -2.157", "C -1.293 0.747 -2.157", "C 0.000 0.000 2.658", "C 1.323 0.764 2.198", "C 0.000 -1.528 2.198", "C -1.324 0.764 2.198"], "at_the_reference": ["Bi 0.000 0.000 0.000", "C 1.562 0.901 -0.662", "C 0.000 -1.803 -0.662", "C -1.561 0.901 -0.662", "C 0.000 0.000 1.923", "C 1.325 2.246 -0.029", "C 2.608 0.024 -0.029", "C -1.283 -2.271 -0.029", "C 1.283 -2.270 -0.029", "C -2.608 0.024 -0.029", "C -1.325 2.246 -0.030", "C -1.290 -0.745 2.155", "C 1.290 -0.745 2.155", "C 0.000 1.489 2.155", "C 1.324 0.764 -2.149", "C 0.000 -1.528 -2.149", "C -1.323 0.764 -2.149"]}, "run_times": ["r²SCAN relaxation of the perfect crystal, in VASP (2 atoms): 87 s on 16 vCPUs (AMD EPYC).", "r²SCAN relaxation of a fault, with single points of it and of the perfect crystal, in VASP (22 atoms): 213 s on 32 vCPUs (AMD EPYC).", "a search of a guest's sites and forms on the learned potential PET-MAD (264 atoms): 538 s on 16 vCPUs (AMD EPYC).", "r²SCAN runs of the wide cell without a guest, in VASP, 2 runs (264 atoms): 757 to 15,160 s each on 32 vCPUs (AMD EPYC).", "r²SCAN relaxation and single point of a guest at one site, in VASP, 6 runs (264 atoms): 8,111 to 16,349 s each on 32 vCPUs (AMD EPYC, Intel Xeon).", "HSE06 single points on r²SCAN's structures, in VASP, 3 runs (264 atoms): 1,748 to 2,117 s each on 32 vCPUs (AMD EPYC).", "PBEsol search for the perfect crystal's volume, in VASP (2 atoms): 15 s on 16 vCPUs (AMD EPYC).", "PBEsol single points on r²SCAN's structures, in VASP, 3 runs (264 atoms): 510 to 691 s each on 32 vCPUs (AMD EPYC)."]}